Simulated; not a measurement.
{"formula": "CaNiAsN", "space_group": "P4/nmm", "property": "orbital make-up of the electronic states", "method": {"name": "r²SCAN, with Löwdin's projections of the states", "program": "our DFT code", "known_error": "In our tests on 61 crystals, our DFT code and VASP agreed within 0.05 eV on a centre and 1 point on a share nine times in ten, but another choice of orbitals often changes a share by 10 to 60% of itself, and typically moves a centre by 0.1 eV, or by 0.3 for an early metal's d and 0.7 for a metal's p."}, "notes": ["Our DFT code projects the states on free atoms' orbitals, made orthogonal by Löwdin's method, and our own script averages over energy, so counts and shares are approximate.", "A shell's centre is the mean energy of the middle 80% of its filled states, over all its element's atoms, and its marks are the means around their 10% and 90% points. Its count includes its share of the bonds, so a formally empty shell has one too.", "What a shell has below the lowest energy that is counted, as in the 2s bands of N, O and F, is left out, so its count can be short.", "Energies are from the Fermi level, and states are counted down to −12 eV, or −17 for As 4s. A shell may have gaps between its marks, so its centre is a mean and needn't be a level. Weight in a distant band can pull a mark far out, and the centre too.", "Densities of states are of both spins, and are converged to about 5%, except beside narrow peaks and in dips. Those at the Fermi level are averaged over about 0.1 eV, so beside a steep edge they take in its tail.", "The rest of the states lies in shells that aren't named, such as most elements' outer s, or in no orbital, as between the atoms. Most metals' empty p shells aren't projected on, so their neighbours' counts and shares take in part of that weight.", "The empty d shell of Ca is projected on for the shares, and not for the counts.", "The d shell of Ca is wide enough to take in part of the neighbours' states, so its weight at the Fermi level can be too high."], "caution": "The crystal's structure or ground state is in some doubt; see the notes after the results.", "structure": {"origin_choice": 2, "cell": {"a": 3.684, "c": 8.697}, "sites": [["Ca", "2c", 0.25, 0.25, 0.363], ["Ni", "2a", 0.75, 0.25, 0], ["As", "2c", 0.25, 0.25, 0.8392], ["N", "2c", 0.25, 0.25, 0.6317]], "relaxed_in": "r²SCAN", "starting_structure": "a guess, made by putting other elements into another crystal's structure, and relaxing or resizing it with learned potentials"}, "values": {"filled_shells": {"Ni 3d": {"electrons_per_atom": 8.9, "centre_eV": -2.64, "lower_mark_eV": -4.6, "upper_mark_eV": -1.3}, "As 4s": {"electrons_per_atom": 1.5, "centre_eV": -12.57, "lower_mark_eV": -16.3, "upper_mark_eV": -7.4}, "As 4p": {"electrons_per_atom": 3.4, "centre_eV": -4.99, "lower_mark_eV": -7.6, "upper_mark_eV": -1.5}, "N 2p": {"electrons_per_atom": 4.5, "centre_eV": -3.41, "lower_mark_eV": -5.7, "upper_mark_eV": -1.6}}, "states_at_the_fermi_level_per_eV_per_atom": 0.29, "mean_states_per_eV_per_atom_in_ranges_from_the_fermi_level": {"−1.5 to 0 eV": 0.34, "−0.3 to 0 eV": 0.24, "0 to 0.3 eV": 0.38, "0 to 1.5 eV": 0.24}, "shares_at_the_fermi_level_percent": {"Ni 3d": 47, "As 4p": 24, "N 2p": 14, "Ca 3d": 7, "As 4s": 2, "the rest": 6}, "states_at_the_fermi_level_per_eV_per_atom_of_its_element": {"Ca 3d": 0.077, "Ni 3d": 0.54, "As 4s": 0.028, "As 4p": 0.28, "N 2p": 0.16}}, "ground_state": {"method": "r²SCAN", "program": "our DFT code", "energy_above_hull_meV_per_atom": 0, "magnetic_order": "antiferromagnetic", "kind_of_order_is_decided_in_this_method": false}, "notes_on_the_results": {"notes": ["Within 1.5 eV of the Fermi level the density of states, per eV and atom and averaged over about 0.1 eV, is highest (0.51) at −1.20 eV. Within 1.5 eV of the Fermi level it is lowest (0.16) at +1.40 eV.", "The remaining notes are on the crystal's structure and ground state.", "The magnetic order is undecided, since the lowest states are too close to rank with confidence. DFT often gives a metal weak moments that the real one lacks, so this one's may not be real.", "Without a U, r²SCAN may turn an insulating nitride with moments into a metal: in our tests HSE06 opened a gap of over 0.3 eV in 12 of 40 such metals."]}, "run_times": {"this_property": ["Our DFT code, r²SCAN single point with density of states, 6 runs (16 atoms, 1,296-point k-mesh for the density of states, spin-polarised): from 48 s (675 k-points) to 2.6 min (300 k-points) on 16 vCPUs (AMD EPYC), summing to 11 min.", "Of these, the runs added for the analysis of the shells (methods run: r²SCAN) used 95 vCPU-minutes.", "Of these, the runs added for the analysis of the Fermi level (methods run: r²SCAN) used 77 vCPU-minutes.", "A calculation may also rest on runs that weren't added for it."]}}